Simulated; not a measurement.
{"formula": "PdP2O7", "space_group": "P2_1/c", "property": "orbital make-up of the electronic states", "method": {"name": "r²SCAN, with Löwdin's projections of the states", "program": "our DFT code", "known_error": "In our tests on 61 crystals, our DFT code and VASP agreed within 0.05 eV on a centre and 1 point on a share nine times in ten, but another choice of orbitals often changes a share by 10 to 60% of itself, and typically moves a centre by 0.1 eV, or by 0.3 for an early metal's d and 0.7 for a metal's p."}, "notes": ["Our DFT code projects the states on free atoms' orbitals, made orthogonal by Löwdin's method, and our own script averages over energy, so counts and shares are approximate.", "A shell's centre is the mean energy of the middle 80% of its filled states, over all its element's atoms, and its marks are the means around their 10% and 90% points. Its count includes its share of the bonds, so a formally empty shell has one too.", "What a shell has below the lowest energy that is counted, as in the 2s bands of N, O and F, is left out, so its count can be short.", "Energies are from the valence-band top, and states are counted down to −12 eV. A shell may have gaps between its marks, so its centre is a mean and needn't be a level. Weight in a distant band can pull a mark far out, and the centre too.", "The shares of the highest filled and the lowest empty state are means over any states that are degenerate with them. Those within 0.3 eV can differ, since a flatter band nearby can outweigh that state.", "The rest of the states lies in shells that aren't named, such as most elements' outer s, or in no orbital, as between the atoms. Most metals' empty p shells aren't projected on, so their neighbours' counts and shares take in part of that weight.", "The remaining notes are on the crystal's structure and ground state.", "In our tests on compounds of Rh, Ir, Pd, Pt or Au with oxygen or a halogen, the gap in r²SCAN was typically 30 to 50% narrower than HSE06's, which may itself be too wide."], "structure": {"cell": {"a": 7.101, "b": 7.869, "c": 9.391, "beta": 113.19}, "sites": [["Pd", "2a", 0, 0, 0], ["Pd", "2d", 0.5, 0, 0.5], ["P", "4e", 0.0676, 0.1782, 0.3199], ["P", "4e", 0.3453, 0.747, 0.2078], ["O", "4e", 0.0576, 0.1866, 0.1544], ["O", "4e", 0.1226, 0.1412, 0.8829], ["O", "4e", 0.1513, 0.6301, 0.1821], ["O", "4e", 0.199, 0.0352, 0.4207], ["O", "4e", 0.277, 0.5996, 0.6011], ["O", "4e", 0.4472, 0.7142, 0.8809], ["O", "4e", 0.5007, 0.6372, 0.1761]], "relaxed_in": "r²SCAN", "starting_structure": "a guess, made by putting other elements into another crystal's structure, and relaxing or resizing it with learned potentials"}, "values": {"filled_shells": {"Pd 4d": {"electrons_per_atom": 7.8, "centre_eV": -3.75, "lower_mark_eV": -7.2, "upper_mark_eV": -0.7}, "P 3p": {"electrons_per_atom": 1.1, "centre_eV": -5.67, "lower_mark_eV": -9.1, "upper_mark_eV": -2.2}, "O 2p": {"electrons_per_atom": 4.9, "centre_eV": -3.36, "lower_mark_eV": -7.4, "upper_mark_eV": -0.8}}, "shares_within_0.3_eV_of_the_valence_band_top_percent": {"O 2p": 72, "Pd 4d": 25, "P 3p": 1, "the rest": 2}, "shares_within_0.3_eV_of_the_conduction_band_bottom_percent": {"Pd 4d": 47, "O 2p": 36, "P 3p": 3, "the rest": 13}, "shares_of_the_highest_filled_state_percent": {"O 2p": 71, "Pd 4d": 27, "the rest": 3}, "shares_of_the_lowest_empty_state_percent": {"Pd 4d": 49, "O 2p": 33, "P 3p": 3, "the rest": 14}}, "ground_state": {"method": "r²SCAN", "program": "our DFT code", "energy_above_hull_meV_per_atom": 0, "magnetic_order": "none"}, "run_times": {"this_property": ["Our DFT code, r²SCAN single point with density of states (40 atoms, 48 k-points, 441-point k-mesh for the density of states): 83 s on 16 vCPUs (AMD EPYC)."]}}